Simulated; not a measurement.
{"material": "P6₃/mmc MoSe₂(0001) on Fd-3m MgAl₂O₄(111)", "family": "junctions of semiconductors and insulators", "design": {"substrate": "MgAl2O4", "film": "MoSe2", "fit": 1}, "method": "One abrupt interface between two stoichiometric slabs in vacuum, at 0 K, with the film strained to the substrate. Indices are on the axes of each space group's standard setting. Each crystal was relaxed beforehand in r²SCAN+rVV10 in VASP. The learned potential PET-MAD ranked its faces and endings, and with D3 chose the arrangement, and but for magnetic metals and some other magnets set the film's thinning and inner displacements and each slab's far face, which DFT holds as they are. r²SCAN+rVV10 in our DFT code (PAW, 480 eV, dipole correction) relaxed up to 6 Å on each side of the interface, and the same atoms of each slab alone, for up to three pairs of endings. The values are those of the pair with the highest work of separation less the cost of its two cuts, which is the potential's less what the bare slabs gain in DFT. Band edges are those of the unstrained bulk crystals in HSE06, plus any spin–orbit shift from r²SCAN in VASP, lined up by the atoms' potentials in each slab's middle, and followed to the interface along any field there.", "check_against_measurements": {"summary": "The valence offsets were compared with published measurements on 103 pairs, whatever face was measured, and the conduction offsets on 40, many of them derived from measured gaps. They were 0.91 and 0.93 eV off (root mean square). Half of the valence offsets were within 0.38 eV, but 19 missed by over 1 eV, and the worst by 3.9 eV. Sorted afterwards, those with a face that is said to be made neutral by a partly filled plane, or with a warning of a field, did no better than predicting no change, and those with a gap of over 6 eV were about 1.2 eV off. The work and the dipole are unchecked. About a fifth of the library was added after this comparison: most of its magnets, ordered alloys and semimetals, every crystal of over 24 atoms, and those with Pr, Nd or a noble gas.", "properties": {"valence offset": {"bar": "missed, with a mean error in a change of 0.92 eV, against a bar of 0.35 and 1.76 for predicting no change", "least_change_taken_as_resolved": "0.95 eV"}, "conduction offset": {"bar": "missed, with a mean error in a change of 0.70 eV, against a bar of 0.35 and 1.42 for predicting no change", "least_change_taken_as_resolved": "0.95 eV"}}}, "known_limit": "Our DFT code often warns that a k-mesh, which is shifted off Γ, lacks the crystal's symmetry. For 107 bulk crystals with that warning, the HSE06 gaps were within 0.1 eV of VASP's. Its effect on the slabs is untested.", "warnings": ["Nothing tests how far the two crystals would react in time, or whether this interface could be grown. Other faces, endings or oxygen contents can give very different values."], "caution": "Some of these results are doubtful; see the notes after them.", "substrate": {"formula": "MgAl2O4", "space_group": "Fd-3m", "lattice_lengths_A": [8.062, 8.062, 8.062], "face": "(111)", "cells_in_the_ending": 2, "outer_planes_before_relaxing": "Al, Mg₂ at 0.6 Å, O₈ at 1.3 Å, Al₆ at 2.3 Å", "on_the_relaxed_bare_face": "each element's outermost atom lies at a depth of 0.0 Å for Al, 0.3 Å for Mg and 0.6 Å for O", "hse06_gap_eV": 7.27, "r2scan_rvv10_gap_without_spin_orbit_coupling_eV": 6.22, "spin_orbit_coupling_included": false, "bare_ionisation_energy_eV": 5.28, "bare_electron_affinity_eV": -1.99}, "film": {"formula": "MoSe2", "space_group": "P6_3/mmc", "lattice_lengths_A": [3.31, 3.31, 13.126], "face": "(0001)", "cells_in_the_ending": 1, "outer_planes_before_relaxing": "Se, Mo at 1.7 Å", "on_the_relaxed_bare_face": "each element's outermost atom lies at a depth of 0.0 Å for Se and 1.7 Å for Mo", "note": "The lattice lengths are the unstrained crystal's, and the bare levels the strained film's.", "hse06_gap_eV": 1.4, "r2scan_rvv10_gap_without_spin_orbit_coupling_eV": 1.0, "spin_orbit_coupling_included": true, "bare_ionisation_energy_eV": 5.37, "bare_electron_affinity_eV": 3.97}, "fit": "6 cells of MoSe₂(0001) on 2 of MgAl₂O₄(111), with [1-100] along [1-10], in 56.3 Å² and 184 atoms; the film is strained by −0.6% and −0.6% in the plane and +0.7% along its normal", "values": {"valence_offset_eV": 0.51, "conduction_offset_eV": -5.35, "work_of_separation_J_per_m2": 0.77, "shortest_distance_across_A": 2.43, "interface_dipole_eV": 0.61, "alignment": "straddling (type I), with the lower conduction edge in MoSe₂ and the higher valence edge in MoSe₂"}, "standard_errors": {}, "definitions": {"valence_offset_eV": "The film's valence edge less the substrate's.", "conduction_offset_eV": "The film's conduction edge less the substrate's.", "work_of_separation_J_per_m2": "The energy to part the interface into two relaxed slabs, with the film still strained.", "shortest_distance_across_A": "The shortest distance between an atom of the substrate and one of the film.", "interface_dipole_eV": "How far joining raises the film's levels against the substrate's, from where a common vacuum level puts them."}, "search": ["the learned potential PET-MAD, with D3's dispersion, relaxed 32 placings, and has a work of separation of 0.97 J/m² for this one", "MgAl₂O₄(111) is made neutral by a partly filled outer plane, and ends, before relaxing and in 2 cells of its face, in Al, Mg₂ at 0.6 Å, O₈ at 1.3 Å, Al₆ at 2.3 Å", "MoSe₂ ends, before relaxing and in one cell of its face, in Se, Mo at 1.7 Å"], "other_endings": [], "bonding": "shortest distance across 2.43 Å (Se–Al, the film's atom first); contacts within 1.17 times their covalent radii and 0.7 Å of both atoms' shortest: Se–Al 1.8 per nm² at 2.43 Å, Se–Mg 3.6 per nm² at 2.75–2.79 Å", "structure": {"cell_A": [[-2.85, 4.937, 0.0], [-8.551, -4.937, 0.0], [0.0, 0.0, 57.6]], "symbols": "Al Mg Mg O O O O O O O O Al Al Al Al Al Al O O O O O O O O Mg Mg Al Al Mg Mg O O O O O O O O Al Al Al Al Al Al O O O O O O O O Mg Mg Al Al Mg Mg O O O O O O O O Al Al Al Al Al Al O O O O O O O O Mg Mg Al Al Mg Mg O O O O O O O O Al Al Al Al Al Al O O O O O O O O Mg Mg Al Se Mo Se Se Mo Se Se Mo Se Se Mo Se Se Mo Se Se Mo Se Se Mo Se Se Mo Se Se Mo Se Se Mo Se Se Mo Se Se Mo Se Se Mo Se Se Mo Se Se Mo Se Se Mo Se Se Mo Se Se Mo Se Se Mo Se Se Mo Se Se Mo Se Se Mo Se Se Mo Se Se Mo Se", "substrate_atoms": 112, "positions_from_the_learned_potential_A": [[-5.71, 3.28, 7.04], [-8.65, 1.59, 7.42], [-2.75, 1.71, 7.49], [-7.18, -2.41, 8.12], [-4.18, -2.41, 7.84], [-8.53, -0.07, 8.12], [-4.41, 2.51, 7.83], [-9.87, -2.41, 8.16], [-2.88, -0.14, 7.82], [-2.87, 4.93, 8.15], [-5.69, 0.01, 8.15], [-4.37, -0.79, 9.12], [-4.16, 4.18, 9.15], [-5.72, 1.55, 9.13], [-9.93, -0.8, 9.02], [-7.17, -0.85, 8.99], [-8.51, -3.26, 9.02], [-2.85, -1.64, 9.91], [-8.52, -1.63, 10.1], [-6.94, 0.78, 10.26], [-7.32, -4.22, 10.24], [-5.65, -1.46, 10.26], [-1.31, 0.7, 10.25], [-4.38, 0.76, 10.2], [-2.9, 3.45, 10.25], [-8.59, 1.62, 10.83], [-2.81, 1.67, 10.88], [-8.54, -4.93, 11.43], [-5.72, -0.01, 11.45], [-5.7, 3.29, 11.94], [-8.55, -1.65, 11.99], [-4.43, -0.73, 12.67], [-1.27, -0.73, 12.67], [-5.7, 1.47, 12.67], [-10.13, -0.73, 12.67], [-6.97, -0.73, 12.67], [-8.55, -3.47, 12.67], [-5.7, -3.29, 12.8], [-2.85, 1.65, 12.8], [-1.43, 0.82, 13.77], [-7.13, -4.11, 13.77], [-2.85, 3.29, 13.77], [-7.13, 0.82, 13.77], [-4.28, 0.82, 13.77], [-5.7, -1.65, 13.77], [-0.0, -0.0, 14.75], [-5.7, -0.0, 14.75], [-4.12, 2.38, 14.87], [-4.43, -2.56, 14.87], [-2.85, 0.18, 14.87], [-6.97, -2.56, 14.87], [-1.58, 2.38, 14.87], [-8.55, 0.18, 14.87], [-2.85, -1.65, 15.52], [-8.55, -1.65, 15.52], [-5.7, -3.29, 16.1], [-2.85, 1.65, 16.1], [-0.0, -0.0, 16.68], [-5.7, -0.0, 16.68], [-1.58, 0.91, 17.32], [-6.97, -4.03, 17.32], [-2.85, 3.11, 17.32], [-7.28, 0.91, 17.32], [-4.12, 0.91, 17.32], [-5.7, -1.82, 17.32], [-2.85, -1.65, 17.45], [-8.55, -1.65, 17.45], [-7.13, -2.47, 18.43], [-4.28, -2.47, 18.43], [-8.55, 0.0, 18.43], [-4.28, 2.47, 18.43], [-1.43, 2.47, 18.43], [-2.85, -0.0, 18.43], [-5.7, -3.29, 19.4], [-2.85, 1.65, 19.4], [-9.82, -0.91, 19.53], [-1.58, -0.91, 19.53], [-8.55, -3.11, 19.53], [-4.12, -0.91, 19.53], [-7.28, -0.91, 19.53], [-5.7, 1.82, 19.53], [-11.4, 0.0, 20.23], [-5.7, -0.0, 20.25], [-2.83, -1.63, 20.76], [-8.56, -1.65, 20.78], [-8.59, 1.62, 21.33], [-2.81, 1.67, 21.38], [-7.25, -2.35, 21.94], [-7.01, 2.54, 21.98], [-8.51, -0.17, 21.94], [-4.46, 2.52, 21.94], [-9.79, -2.36, 21.97], [-2.89, -0.18, 21.94], [-2.87, 4.92, 22.12], [-5.7, -0.0, 22.23], [-4.2, -0.85, 23.05], [-4.23, 4.13, 23.22], [-5.69, 1.73, 23.06], [-10.02, -0.83, 23.2], [-7.22, -0.88, 23.04], [-8.58, -3.32, 23.2], [-5.72, 3.28, 24.04], [-8.53, -1.63, 24.06], [-6.99, 0.77, 24.3], [-7.22, -4.17, 24.07], [-5.68, -1.5, 24.3], [-1.36, 0.76, 24.11], [-4.4, 0.75, 24.29], [-2.87, 3.38, 24.11], [-5.78, -3.34, 24.75], [-2.78, 1.68, 24.76], [-5.7, 0.0, 25.13], [-6.65, -1.66, 50.56], [-5.7, -0.01, 48.9], [-6.65, -1.66, 47.25], [-5.7, -0.02, 43.96], [-6.65, -1.66, 42.29], [-5.7, -0.02, 40.63], [-6.66, -1.66, 37.36], [-5.71, -0.01, 35.69], [-6.66, -1.66, 34.02], [-5.71, -0.0, 30.79], [-6.69, -1.67, 29.15], [-5.71, -0.0, 27.56], [-0.94, 1.63, 50.56], [-8.55, -1.66, 48.9], [-0.95, 1.63, 47.25], [-8.55, -1.66, 43.96], [-0.95, 1.63, 42.29], [-8.55, -1.66, 40.63], [-0.96, 1.63, 37.36], [-8.56, -1.66, 35.69], [-0.95, 1.63, 34.02], [-8.56, -1.66, 30.82], [-9.48, -3.31, 29.15], [-8.57, -1.67, 27.47], [-9.5, -0.01, 50.56], [-8.55, 1.63, 48.9], [-9.5, -0.01, 47.25], [-8.55, 1.63, 43.96], [-9.5, -0.02, 42.29], [-8.55, 1.63, 40.63], [-9.51, -0.01, 37.36], [-8.56, 1.63, 35.69], [-9.51, -0.01, 34.02], [-8.57, 1.64, 30.8], [-9.52, -0.04, 29.15], [-8.58, 1.62, 27.53], [-3.8, -0.01, 50.56], [-2.85, 1.63, 48.9], [-3.8, -0.01, 47.25], [-2.85, 1.63, 43.96], [-3.8, -0.02, 42.29], [-2.85, 1.63, 40.63], [-3.81, -0.01, 37.36], [-2.86, 1.63, 35.69], [-3.8, -0.01, 34.02], [-2.85, 1.64, 30.8], [-3.77, -0.02, 29.15], [-2.83, 1.65, 27.53], [-3.8, 3.28, 50.56], [-2.85, 4.92, 48.9], [-3.8, 3.28, 47.25], [-2.85, 4.92, 43.96], [-3.8, 3.27, 42.29], [-2.85, 4.92, 40.63], [-3.81, 3.28, 37.36], [-2.86, 4.92, 35.69], [-3.8, 3.28, 34.02], [-2.85, 4.92, 30.82], [-3.81, 3.3, 29.15], [-2.85, 4.92, 27.47], [-6.65, 1.63, 50.56], [-5.7, 3.28, 48.9], [-6.65, 1.63, 47.25], [-5.7, 3.27, 43.96], [-6.65, 1.63, 42.29], [-5.7, 3.27, 40.63], [-6.66, 1.63, 37.36], [-5.71, 3.28, 35.69], [-6.66, 1.63, 34.02], [-5.71, 3.29, 30.83], [-6.66, 1.68, 29.15], [-5.69, 3.3, 27.47]], "relaxed_positions_A": [[-5.71, 3.28, 7.04], [-8.65, 1.59, 7.42], [-2.75, 1.71, 7.49], [-7.18, -2.41, 8.12], [-4.18, -2.41, 7.84], [-8.53, -0.07, 8.12], [-4.41, 2.51, 7.83], [-9.87, -2.41, 8.16], [-2.88, -0.14, 7.82], [-2.87, 4.93, 8.15], [-5.69, 0.01, 8.15], [-4.37, -0.79, 9.12], [-4.16, 4.18, 9.15], [-5.72, 1.55, 9.13], [-9.93, -0.8, 9.02], [-7.17, -0.85, 8.99], [-8.51, -3.26, 9.02], [-2.85, -1.64, 9.91], [-8.52, -1.63, 10.1], [-6.94, 0.78, 10.26], [-7.32, -4.22, 10.24], [-5.65, -1.46, 10.26], [-1.31, 0.7, 10.25], [-4.38, 0.76, 10.2], [-2.9, 3.45, 10.25], [-8.59, 1.62, 10.83], [-2.81, 1.67, 10.88], [-8.54, -4.93, 11.43], [-5.72, -0.01, 11.45], [-5.7, 3.29, 11.94], [-8.55, -1.65, 11.99], [-4.43, -0.73, 12.67], [-1.27, -0.73, 12.67], [-5.7, 1.47, 12.67], [-10.13, -0.73, 12.67], [-6.97, -0.73, 12.67], [-8.55, -3.47, 12.67], [-5.7, -3.29, 12.8], [-2.85, 1.65, 12.8], [-1.43, 0.82, 13.77], [-7.13, -4.11, 13.77], [-2.85, 3.29, 13.77], [-7.13, 0.82, 13.77], [-4.28, 0.82, 13.77], [-5.7, -1.65, 13.77], [0.0, 0.0, 14.75], [-5.7, 0.0, 14.75], [-4.12, 2.38, 14.87], [-4.43, -2.56, 14.87], [-2.85, 0.18, 14.87], [-6.97, -2.56, 14.87], [-1.58, 2.38, 14.87], [-8.55, 0.18, 14.87], [-2.85, -1.65, 15.52], [-8.55, -1.65, 15.52], [-5.7, -3.29, 16.1], [-2.85, 1.65, 16.1], [0.0, 0.0, 16.68], [-5.7, 0.0, 16.68], [-1.58, 0.91, 17.32], [-6.97, -4.03, 17.32], [-2.85, 3.11, 17.32], [-7.28, 0.91, 17.32], [-4.12, 0.91, 17.32], [-5.7, -1.82, 17.32], [-2.85, -1.65, 17.45], [-8.55, -1.65, 17.45], [-7.13, -2.47, 18.43], [-4.28, -2.47, 18.43], [-8.55, 0.0, 18.43], [-4.28, 2.47, 18.43], [-1.43, 2.47, 18.43], [-2.85, 0.0, 18.43], [-5.7, -3.29, 19.4], [-2.85, 1.65, 19.4], [-9.82, -0.91, 19.53], [-1.58, -0.91, 19.53], [-8.55, -3.11, 19.53], [-4.12, -0.91, 19.53], [-7.28, -0.91, 19.53], [-5.7, 1.82, 19.53], [-11.4, 0.0, 20.2], [-5.7, -0.0, 20.21], [-2.83, -1.63, 20.73], [-8.57, -1.66, 20.76], [-8.59, 1.62, 21.31], [-2.81, 1.67, 21.34], [-7.26, -2.37, 21.98], [-7.01, 2.54, 21.99], [-8.53, -0.17, 21.98], [-4.44, 2.53, 21.96], [-9.8, -2.37, 21.99], [-2.88, -0.18, 21.96], [-2.86, 4.93, 22.13], [-5.7, -0.0, 22.22], [-4.2, -0.85, 23.04], [-4.24, 4.13, 23.2], [-5.69, 1.73, 23.04], [-10.01, -0.83, 23.2], [-7.22, -0.88, 23.04], [-8.57, -3.32, 23.2], [-5.73, 3.28, 24.05], [-8.52, -1.63, 24.09], [-6.99, 0.77, 24.29], [-7.24, -4.18, 24.11], [-5.68, -1.5, 24.29], [-1.34, 0.75, 24.13], [-4.39, 0.75, 24.28], [-2.87, 3.39, 24.13], [-5.76, -3.33, 24.67], [-2.79, 1.68, 24.71], [-5.69, 0.0, 25.1], [-6.65, -1.66, 50.48], [-5.7, -0.01, 48.82], [-6.65, -1.66, 47.16], [-5.7, -0.02, 43.87], [-6.65, -1.66, 42.21], [-5.7, -0.02, 40.54], [-6.66, -1.66, 37.27], [-5.71, -0.01, 35.61], [-6.66, -1.66, 33.94], [-5.71, -0.01, 30.74], [-6.7, -1.68, 29.1], [-5.71, -0.0, 27.53], [-0.95, 1.63, 50.48], [-8.55, -1.66, 48.82], [-0.95, 1.63, 47.16], [-8.55, -1.66, 43.87], [-0.95, 1.63, 42.21], [-8.55, -1.66, 40.54], [-0.96, 1.63, 37.27], [-8.56, -1.66, 35.61], [-0.96, 1.63, 33.94], [-8.57, -1.66, 30.77], [-9.47, -3.3, 29.07], [-8.57, -1.67, 27.37], [-9.5, -0.01, 50.48], [-8.55, 1.63, 48.82], [-9.5, -0.01, 47.16], [-8.55, 1.63, 43.87], [-9.5, -0.02, 42.21], [-8.55, 1.63, 40.54], [-9.51, -0.01, 37.27], [-8.56, 1.63, 35.61], [-9.51, -0.01, 33.94], [-8.57, 1.62, 30.75], [-9.51, -0.05, 29.08], [-8.57, 1.63, 27.46], [-3.8, -0.01, 50.48], [-2.85, 1.63, 48.82], [-3.8, -0.01, 47.16], [-2.85, 1.63, 43.87], [-3.8, -0.02, 42.21], [-2.85, 1.63, 40.54], [-3.81, -0.01, 37.27], [-2.86, 1.63, 35.61], [-3.81, -0.01, 33.94], [-2.83, 1.65, 30.74], [-3.76, -0.03, 29.1], [-2.84, 1.64, 27.46], [-3.8, 3.28, 50.48], [-2.85, 4.92, 48.82], [-3.8, 3.28, 47.16], [-2.85, 4.92, 43.87], [-3.8, 3.27, 42.21], [-2.85, 4.92, 40.54], [-3.81, 3.28, 37.27], [-2.86, 4.92, 35.61], [-3.81, 3.28, 33.94], [-2.85, 4.93, 30.75], [-3.82, 3.3, 29.08], [-2.85, 4.92, 27.37], [-6.65, 1.63, 50.48], [-5.7, 3.28, 48.82], [-6.65, 1.63, 47.16], [-5.7, 3.27, 43.87], [-6.65, 1.63, 42.21], [-5.7, 3.28, 40.54], [-6.66, 1.63, 37.27], [-5.71, 3.28, 35.61], [-6.66, 1.63, 33.94], [-5.69, 3.29, 30.78], [-6.66, 1.69, 29.11], [-5.69, 3.29, 27.39]], "largest_force_eV_per_A": 0.044}, "notes_on_the_results": {"warnings": ["The slab of MgAl₂O₄ carries a field, by which its levels are put 0.20 eV lower at the interface than in its middle. The values are less sure for that.", "Alone, the slab of MgAl₂O₄ has states deep in its gap, as a face that isn't fully reconstructed does. Its bare levels, the dipole and the work may therefore be far from a real surface's, and so may the line-up where the crystals hardly bond."]}, "run_times": ["structure search with the learned potential PET-MAD and D3 (184 atoms): 365 s on 16 vCPUs (Intel Xeon).", "r²SCAN+rVV10 potentials and edges of a bulk crystal in our DFT code, 2 runs (6 to 14 atoms): 4 to 5 s each on 16 vCPUs (AMD EPYC).", "HSE06 band edges of a bulk crystal in our DFT code, 2 runs (6 to 14 atoms): 9 to 11 s each on 16 vCPUs (AMD EPYC, Intel Xeon).", "r²SCAN+rVV10 relaxation of a slab in our DFT code, 3 runs (72 to 184 atoms): 92 to 1,156 s each on 16 vCPUs (AMD EPYC, Intel Xeon).", "r²SCAN+rVV10 single point of a slab in our DFT code, 3 runs (72 to 184 atoms): 51 to 284 s each on 16 vCPUs (AMD EPYC)."]}